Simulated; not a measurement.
{"material": "Fm-3m AcH₂(110) on F-43m ZnSe(110)", "family": "metals on semiconductors and insulators", "design": {"substrate": "ZnSe", "film": "AcH2", "fit": 1}, "method": "One abrupt interface between two stoichiometric slabs in vacuum, at 0 K, with the film strained to the substrate. Indices are on the axes of each space group's standard setting. Each crystal was relaxed beforehand in r²SCAN+rVV10 in VASP. The learned potential PET-MAD ranked its faces and endings, and with D3 chose the arrangement, and but for magnetic metals and some other magnets set the film's thinning and inner displacements and each slab's far face, which DFT holds as they are. r²SCAN+rVV10 in our DFT code (PAW, 480 eV, dipole correction) relaxed up to 6 Å on each side of the interface, and the same atoms of each slab alone, for up to three pairs of endings. The values are those of the pair with the highest work of separation less the cost of its two cuts, which is the potential's less what the bare slabs gain in DFT. Band edges are those of the unstrained bulk crystals in HSE06, plus any spin–orbit shift from r²SCAN in VASP, lined up by the atoms' potentials in each slab's middle, and followed to the interface along any field there.", "check_against_measurements": {"summary": "The barriers were compared with published measurements on 249 pairs, whatever face was measured and with a pair's two barriers related by its measured gap, and were 0.45 eV off for electrons and 0.53 for holes (root mean square), with the largest misses on wide gaps. Their differences between two substrates under one metal beat predicting none, though for electrons only narrowly without the gaps of over 5 eV, but those between two metals on one substrate didn't: they were 0.44 eV off against 0.38, though 70% of those measured at 0.2 eV or more had the right sign. The works were compared with those of 62 pairs, mostly from liquid drops on ceramics or glass and then raised by 28% (the median by which the solid metals' calculated surface energies exceed their liquids' measured surface tensions), and were 0.76 J/m² too high on average, most of all on nitrides, SiC and diamond, and their differences were worse than predicting none (1.04 against 0.54 J/m²). The dipole is unchecked. Where two metals' barriers were calculated to differ by 0.65 eV or more, the measured difference was typically a third of that, so a ranking of metals is the calculation's, and may not hold in real contacts. The 25 electron barriers that were calculated at 0.6 eV or less, with 1.5 eV or more for holes, were 0.5 eV too low on average. About a fifth of the library was added after this comparison: most of its magnets, ordered alloys and semimetals, every crystal of over 24 atoms, and those with Pr, Nd or a noble gas. Eleven electron barriers with those metals, seven of them Cr's, were then 0.77 eV off, or 0.43 without Cr on BN, which was 2.2 eV too low. Three more were stopped unfinished.", "properties": {"electron barrier": {"bar": "missed, with an error in a change of substrate of 0.63 eV, against a bar of 0.40 and 1.31 for predicting no change", "least_change_taken_as_resolved": "0.65 eV"}, "hole barrier": {"bar": "missed, with an error in a change of substrate of 0.80 eV, against a bar of 0.40 and 1.71 for predicting no change", "least_change_taken_as_resolved": "0.8 eV"}}, "failed": {"a barrier's change between two metals on one substrate": "an error of 0.44 eV, against a bar of 0.40 and 0.38 for predicting no change", "work of separation": "an error in a change of 1.04 J/m², against a bar of 0.45 and 0.54 for predicting no change"}}, "known_limit": "Against measurements of liquid metals on crystals with a gap, this method's works of separation did worse than predicting no change. They are those of ideal, clean faces, and can be many times the measured ones, above all on diamond, SiC and nitrides. Our DFT code often warns that a k-mesh, which is shifted off Γ, lacks the crystal's symmetry. For 107 bulk crystals with that warning, the HSE06 gaps were within 0.1 eV of VASP's. Its effect on the slabs is untested.", "warnings": ["Nothing tests how far the two crystals would react in time, or whether this interface could be grown. Other faces, endings or oxygen contents can give very different values."], "caution": "Some of these results are doubtful; see the notes after them.", "substrate": {"formula": "ZnSe", "space_group": "F-43m", "lattice_lengths_A": [5.645, 5.645, 5.645], "face": "(110)", "cells_in_the_ending": 1, "outer_planes_before_relaxing": "ZnSe, ZnSe at 2.0 Å", "on_the_relaxed_bare_face": "each element's outermost atom lies at a depth of 0.0 Å for Se and 0.6 Å for Zn", "hse06_gap_eV": 2.34, "r2scan_rvv10_gap_without_spin_orbit_coupling_eV": 1.87, "spin_orbit_coupling_included": true, "bare_ionisation_energy_eV": 6.18, "bare_electron_affinity_eV": 3.83}, "film": {"formula": "AcH2", "space_group": "Fm-3m", "lattice_lengths_A": [5.901, 5.901, 5.901], "face": "(110)", "cells_in_the_ending": 1, "outer_planes_before_relaxing": "AcH₂, AcH₂ at 2.1 Å", "on_the_relaxed_bare_face": "each element's outermost atom lies at a depth of 0.0 Å for H and 0.1 Å for Ac", "note": "The lattice lengths are the unstrained crystal's, and the bare levels the strained film's.", "bare_work_function_eV": 2.01}, "fit": "1 cell of AcH₂(110) on 1 of ZnSe(110), with [1-10] along [1-10], in 22.5 Å² and 38 atoms; the film is strained by −4.3% and −4.3% in the plane and +2.0% along its normal", "values": {"electron_barrier_eV": -0.06, "hole_barrier_eV": 2.4, "work_of_separation_J_per_m2": 1.11, "shortest_distance_across_A": 1.72, "interface_dipole_eV": -1.77}, "standard_errors": {"electron_barrier_eV": 0.2, "hole_barrier_eV": 0.2, "interface_dipole_eV": 0.2}, "definitions": {"electron_barrier_eV": "The substrate's conduction edge less the Fermi level.", "hole_barrier_eV": "The Fermi level less the substrate's valence edge.", "work_of_separation_J_per_m2": "The energy to part the interface into two relaxed slabs, with the film still strained.", "shortest_distance_across_A": "The shortest distance between an atom of the substrate and one of the film.", "interface_dipole_eV": "How far joining raises the film's levels against the substrate's, from where a common vacuum level puts them.", "standard_errors": "Rough allowances for tied endings, a field in a slab, charge in r²SCAN's bands or a semimetal's gap on the k-mesh. They aren't statistical, and leave out the method's own error."}, "search": ["the learned potential PET-MAD, with D3's dispersion, relaxed 32 placings, and has a work of separation of 1.43 J/m² for this one", "ZnSe ends, before relaxing and in one cell of its face, in ZnSe, ZnSe at 2.0 Å", "AcH₂ ends, before relaxing and in one cell of its face, in AcH₂, AcH₂ at 2.1 Å"], "other_endings": [], "bonding": "shortest distance across 1.72 Å (H–Zn, the film's atom first); contacts within 1.17 times their covalent radii and 0.7 Å of both atoms' shortest: H–Zn 4.4 per nm² at 1.72 Å, Ac–Se 4.4 per nm² at 3.13 Å", "structure": {"cell_A": [[3.991, 0.0, 0.0], [0.0, 5.645, 0.0], [0.0, 0.0, 44.8]], "symbols": "Zn Se Zn Se Zn Se Zn Se Zn Se Zn Se Zn Se Zn Se Zn Se Zn Se Ac H H Ac H H Ac H H Ac H H Ac H H Ac H H", "substrate_atoms": 20, "positions_from_the_learned_potential_A": [[1.99, 3.24, 7.76], [3.99, 4.36, 7.12], [0.0, 5.63, 9.19], [2.0, 1.41, 9.29], [2.0, 2.83, 11.29], [0.0, 4.25, 11.25], [0.0, 0.0, 13.26], [2.0, 1.41, 13.26], [2.0, 2.82, 15.26], [0.0, 4.23, 15.26], [0.0, 0.0, 17.25], [2.0, 1.41, 17.25], [2.0, 2.82, 19.25], [0.0, 4.23, 19.25], [0.0, 5.63, 21.22], [2.0, 1.39, 21.24], [2.0, 2.82, 23.15], [3.99, 4.23, 23.28], [0.0, 0.08, 25.2], [2.0, 1.43, 25.18], [0.01, 0.96, 37.68], [2.0, 5.24, 37.64], [2.0, 2.31, 37.63], [2.0, 3.78, 35.62], [0.01, 2.3, 35.68], [0.0, 5.26, 35.68], [0.01, 0.96, 33.53], [2.0, 5.16, 33.53], [2.0, 2.4, 33.53], [2.0, 3.78, 31.44], [0.01, 2.33, 31.43], [0.0, 5.22, 31.45], [0.01, 0.96, 29.37], [2.0, 5.16, 29.3], [2.0, 2.42, 29.31], [2.0, 3.76, 27.29], [0.0, 2.48, 27.48], [0.0, 5.18, 26.85]], "relaxed_positions_A": [[1.99, 3.24, 7.76], [3.99, 4.36, 7.12], [0.0, 5.63, 9.19], [2.0, 1.41, 9.29], [2.0, 2.83, 11.29], [0.0, 4.25, 11.25], [0.0, 0.0, 13.26], [2.0, 1.41, 13.26], [2.0, 2.82, 15.26], [0.0, 4.23, 15.26], [0.0, 0.0, 17.25], [2.0, 1.41, 17.25], [2.0, 2.82, 19.25], [0.0, 4.23, 19.25], [0.0, 5.63, 21.26], [2.0, 1.39, 21.21], [2.0, 2.81, 23.16], [3.99, 4.23, 23.29], [0.0, 0.12, 25.25], [2.0, 1.43, 25.16], [0.01, 0.98, 37.75], [2.0, 5.27, 37.72], [2.0, 2.34, 37.71], [2.0, 3.81, 35.69], [0.0, 2.32, 35.75], [0.0, 5.28, 35.75], [0.01, 0.98, 33.6], [2.0, 5.18, 33.6], [2.0, 2.42, 33.6], [2.0, 3.81, 31.49], [0.0, 2.32, 31.47], [0.0, 5.27, 31.51], [0.0, 0.99, 29.41], [2.0, 5.17, 29.3], [2.0, 2.47, 29.32], [2.0, 3.76, 27.26], [0.0, 2.48, 27.49], [0.0, 5.25, 26.89]], "largest_force_eV_per_A": 0.033}, "notes_on_the_results": {"warnings": ["The Fermi level has reached r²SCAN's own conduction band, whose carriers hold it back, so the barriers are less sure. The edges are read just behind the relaxed atoms.", "A negative barrier's size isn't reliable, since the edges were corrected after the charge had settled, and the k-mesh misses the band's extremum. It means that there is little or no barrier, and that the other is about the gap."]}, "run_times": ["structure search with the learned potential PET-MAD and D3 (38 atoms): 115 s on 16 vCPUs (AMD EPYC).", "r²SCAN+rVV10 potentials and edges of a bulk crystal in our DFT code (2 atoms): 5 s on 16 vCPUs (Intel Xeon).", "HSE06 band edges of a bulk crystal in our DFT code (2 atoms): 6 s on 16 vCPUs (AMD EPYC).", "r²SCAN+rVV10 relaxation of a slab in our DFT code, 2 runs (18 to 38 atoms): 61 to 148 s each on 16 vCPUs (AMD EPYC, Intel Xeon).", "r²SCAN+rVV10 single point of a slab in our DFT code, 2 runs (18 to 38 atoms): 29 to 189 s each on 16 vCPUs (AMD EPYC).", "r²SCAN+rVV10 relaxation of a slab in our DFT code (20 atoms): 17 s on 16 vCPUs (AMD EPYC).", "r²SCAN+rVV10 single point of a slab in our DFT code (20 atoms): 15 s on 16 vCPUs (AMD EPYC)."]}